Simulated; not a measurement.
{"series": "Adsorption of the compounds MBr4 on TiN(111), with a full layer of NH in the places of the next N", "what_changes": "the central atom M", "about": "These values are gathered from the members' own records, and the series may have further members that aren't given here. A pair of members is compared in the methods that have both. The methods disagree on it if two put it in opposite orders, each by more than any stated margin, and it's otherwise too close to tell if one is within that margin. Signs are counted likewise. A percentage is null where the mean size is within the margin. Agreement between methods doesn't show that they're right.", "quantities": [{"quantity": "adsorption energy, in eV", "methods_and_checks": ["Plane-wave PAW DFT, with one adsorbate in a periodic slab's cell. A learned potential proposed the poses, r²SCAN+rVV10 relaxed the best, and the other functionals took its lowest structure, which they relaxed again on metals and left as it was elsewhere, so another form may be lower in them. Each value is for the lowest structure found in which the adsorbate stays whole, counted from the clean slab and the free adsorbate, and is negative for binding. A member that reacted in every start, or in effect in its lowest structure, is missing. Reactions weren't searched for and no barrier was calculated, so a member with no remark on a lower product may be only metastable too. Members can also differ in their cell, as each one's coverage shows, and unlike surfaces in their slab's thickness and in how fully they're ended."], "members": [{"member": "SiBr4", "note": "1.1 per nm²; no bond to the surface; its class is unchecked against measurements", "r²SCAN+rVV10": -0.49, "rev-vdW-DF2": -0.46, "vdW-DF2": -0.57}, {"member": "TiBr4", "note": "1.1 per nm²; hydrogen-bonded; its class is unchecked against measurements", "r²SCAN+rVV10": -1.24, "rev-vdW-DF2": -0.96, "vdW-DF2": -1.03}, {"member": "HfBr4", "note": "1.1 per nm²; Hf bonded to the surface's N at 2.26 Å, hydrogen-bonded; its class is unchecked against measurements", "r²SCAN+rVV10": -1.68, "rev-vdW-DF2": -1.45, "vdW-DF2": -0.55}], "agreement": {"margin": 0.05, "all methods": {"on_each_member's_sign": {"agree": 3, "disagree": 0}, "on_each_pair's_order": {"agree": 1, "disagree": 1, "too_close_to_tell": 1}}, "rev-vdW-DF2 against r²SCAN+rVV10": {"on_each_member's_sign": {"agree": 3, "disagree": 0}, "on_each_pair's_order": {"agree": 3, "disagree": 0}, "mean_difference": 0.18, "mean_absolute_difference_as_percent_of_the_mean_size": 15.8, "mean_absolute_difference_in_changes_between_members_as_percent_of_their_mean_size": 21.0}, "vdW-DF2 against r²SCAN+rVV10": {"on_each_member's_sign": {"agree": 3, "disagree": 0}, "on_each_pair's_order": {"agree": 1, "disagree": 1, "too_close_to_tell": 1}, "mean_difference": 0.42, "mean_absolute_difference_as_percent_of_the_mean_size": 41.6, "mean_absolute_difference_in_changes_between_members_as_percent_of_their_mean_size": 101.7}}}]}